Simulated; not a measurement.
{"material": "P4/nmm BaZrN₂(001) on P2₁/c XeF₄(11-1)", "family": "junctions of semiconductors and insulators", "design": {"substrate": "XeF4", "film": "BaZrN2", "fit": 1}, "method": "Our DFT code. r²SCAN+rVV10 with PAW at 480 eV and a dipole correction, on two stoichiometric slabs that meet at one interface, in vacuum. A metal's slab is about 12 Å thick, and another's about 18 to 22 Å, or less in the densest crystals. The learned potential PET-MAD, with D3, thins the strained film, relaxes each slab's far face, and searches the placings of a few stored endings. It moves a magnetic metal, and some other magnets, only as a whole, and those thin as a usual metal does. For up to three pairs of endings, DFT then relaxes up to 6 Å on each side of the interface, with the rest of the film rigid, and the same atoms of each slab alone. The values are those of the pair with the highest work of separation less the cost of its two cuts, which is the potential's less what the bare slabs gain in DFT. Band edges are the unstrained bulk crystals' in HSE06, plus spin–orbit shifts from r²SCAN in VASP where an element is as heavy as Cu (in a magnet, only with Se, Br, Te or I). They are lined up by the atoms' potentials in each slab's middle, and followed to the interface along any field there. Where a metal's carriers enter r²SCAN's own bands, they are read just behind the relaxed atoms. The crystals were relaxed once beforehand in VASP's r²SCAN+rVV10, and PET-MAD ranked their faces.", "check_against_measurements": {"summary": "The valence offsets were compared with published measurements on 103 pairs, whatever face was measured, and the conduction offsets on 40, many of them derived from measured gaps. They were 0.91 and 0.93 eV off (root mean square). Half of the valence offsets were within 0.38 eV, but 19 missed by over 1 eV, and the worst by 3.9 eV. Sorted afterwards, those with a face that is said to be made neutral by a partly filled plane, or with a warning of a field, did no better than predicting no change, and those with a gap of over 6 eV were about 1.2 eV off. The work and the dipole are unchecked. About a fifth of the library was added after this comparison: most of its magnets, ordered alloys and semimetals, every crystal of over 24 atoms, and those with Pr, Nd or a noble gas.", "properties": {"valence offset": {"bar": "missed, with a mean error in a change of 0.92 eV, against a bar of 0.35 and 1.76 for predicting no change", "least_change_taken_as_resolved": "0.95 eV"}, "conduction offset": {"bar": "missed, with a mean error in a change of 0.70 eV, against a bar of 0.35 and 1.42 for predicting no change", "least_change_taken_as_resolved": "0.95 eV"}}}, "no_result": "In the learned potential PET-MAD the two crystals' atoms mix at once, so the search found no abrupt interface.", "run_times": ["r²SCAN+rVV10 potentials and edges of a bulk crystal in our DFT code, 2 runs (8 to 10 atoms): 4 to 11 s each on 16 vCPUs (AMD EPYC).", "HSE06 band edges of a bulk crystal in our DFT code, 2 runs (8 to 10 atoms): 10 to 23 s each on 16 vCPUs (AMD EPYC)."]}